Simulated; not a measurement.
{"material": "P-3m1 SbTe(0001) on Pnma GeSe(001)", "family": "junctions of semiconductors and insulators", "design": {"substrate": "GeSe", "film": "SbTe", "fit": 1}, "method": "Our DFT code. r²SCAN+rVV10 with PAW at 480 eV and a dipole correction, on two stoichiometric slabs that meet at one interface, in vacuum. A metal's slab is about 12 Å thick, and another's about 18 to 22 Å, or less in the densest crystals. The learned potential PET-MAD, with D3, thins the strained film, relaxes each slab's far face, and searches the placings of a few stored endings. It moves a magnetic metal, and some other magnets, only as a whole, and those thin as a usual metal does. For up to three pairs of endings, DFT then relaxes up to 6 Å on each side of the interface, with the rest of the film rigid, and the same atoms of each slab alone. The values are those of the pair with the highest work of separation less the cost of its two cuts, which is the potential's less what the bare slabs gain in DFT. Band edges are the unstrained bulk crystals' in HSE06, plus spin–orbit shifts from r²SCAN in VASP where an element is as heavy as Cu (in a magnet, only with Se, Br, Te or I). They are lined up by the atoms' potentials in each slab's middle, and followed to the interface along any field there. Where a metal's carriers enter r²SCAN's own bands, they are read just behind the relaxed atoms. The crystals were relaxed once beforehand in VASP's r²SCAN+rVV10, and PET-MAD ranked their faces.", "check_against_measurements": {"summary": "The valence offsets were compared with published measurements on 103 pairs, whatever face was measured, and the conduction offsets on 40, many of them derived from measured gaps. They were 0.91 and 0.93 eV off (root mean square). Half of the valence offsets were within 0.38 eV, but 19 missed by over 1 eV, and the worst by 3.9 eV. Sorted afterwards, those with a face that is said to be made neutral by a partly filled plane, or with a warning of a field, did no better than predicting no change, and those with a gap of over 6 eV were about 1.2 eV off. The work and the dipole are unchecked. About a fifth of the library was added after this comparison: most of its magnets, ordered alloys and semimetals, every crystal of over 24 atoms, and those with Pr, Nd or a noble gas.", "properties": {"valence offset": {"bar": "missed, with a mean error in a change of 0.92 eV, against a bar of 0.35 and 1.76 for predicting no change", "least_change_taken_as_resolved": "0.95 eV"}, "conduction offset": {"bar": "missed, with a mean error in a change of 0.70 eV, against a bar of 0.35 and 1.42 for predicting no change", "least_change_taken_as_resolved": "0.95 eV"}}}, "no_result": "The band edges of bulk SbTe couldn't be calculated, so no DFT was run on the interface. The electrons did not reach self-consistency.", "run_times": ["r²SCAN+rVV10 potentials and edges of a bulk crystal in our DFT code, 2 runs (8 to 12 atoms): 6 to 7 s each on 16 vCPUs (AMD EPYC).", "HSE06 band edges of a bulk crystal in our DFT code, 2 runs (8 to 12 atoms): 10 to 38 s each on 16 vCPUs (AMD EPYC).", "structure search with the learned potential PET-MAD and D3 (140 atoms): 342 s on 16 vCPUs (AMD EPYC)."]}